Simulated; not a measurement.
{"property": "local vibrational modes of a defect", "host": "monoclinic HfO₂", "formula": "HfO2", "defect": "an interstitial H paired with an interstitial H", "symbol": "H_i–H_i", "charge": "0", "space_group_of_the_host": "P2_1/c", "series": ["Local modes of an interstitial H paired with another defect, in monoclinic HfO₂", "Local modes of H_i–H_i in monoclinic HfO₂, by charge", "Local modes of H_i–H_i(0) across hosts"], "method": "Every value is calculated by DFT, and not measured, in the plane-wave PAW program VASP 6.6.1, and is in the meta-GGA r²SCAN unless it's under another method's name. The cell has 96 sites, on the lattice of r²SCAN in our DFT code, with one mean-value k-point, a cutoff of 500 eV and the PAW files H_GW, Hf_sv_GW and O_GW_new. Each run began with a rough one in PBEsol. The form and spin that it starts from were the lowest at this charge in HSE06, in a search of many sites, shapes and spins in our DFT code, on an earlier build, in which this charge is stable for some Fermi levels. That leaves out states whose carrier spreads into the host's bands. Such a search misses a lower form in about 4% of cases. r²SCAN relaxed that start, and moved each light atom (H#2 and H#1) by ±0.02 Å along three axes. The other force constants began as the perfect supercell's in r²SCAN, with guessed springs for new bonds. Those that a local mode needs were then calculated, by further moves along it, until at least 95% of it lay along calculated moves. That analysis is by our own code. To compare methods, the screened hybrid HSE06 and the GGAs PBEsol and RPBE were each set to relax the defect in that cell, and to move it there along the highest of those modes, up to three (only the highest of a degenerate set), allowing for a small change in their shape. All keep that one lattice. Each method's own would change its values. A stretch's anharmonic levels solve Schrödinger's equation on r²SCAN's curve along that mode alone. That leaves out its coupling to bends, rotation and the neighbours' own motion, which matters most for H between two atoms or in a strong hydrogen bond. There is no dispersion term, spin–orbit coupling, temperature or zero-point expansion of the lattice.", "lab_check": "For modes of H, r²SCAN passed a check against 43 measured lines, mostly stretches, in Si, Ge, III–V and II–VI compounds and oxides. Taking the anharmonic fundamental where one is given, it was 3.3% off on average and 12% at worst, and its changes between defects in one host were 15% off, with the right sign in all 61 that were over 3%. Ten of those stretches have only a harmonic value, which was 5% too high on average. With the same anharmonic shifts, HSE06 was about 4% off (mostly too high), PBEsol 6% (mostly too low) and RPBE 3%. Over both H and heavier atoms, 45 isotope shifts were 4.6% off. Most of the measured lines were read in abstracts, reviews and tables, and no mode in a gap of the host's bands was among them.", "known_error": "In 95 defects in oxides, nitrides and other crystals with wide gaps, a cell of about twice this size changed local modes by 0.5% on average and 2.6% at most, but for one that relaxed otherwise. A 2×2×2 k-mesh changed those of about 120 defects by 0.2% on average and 3% at most. Harder PAW files at 950 eV changed 115 defects' modes by 0.5% on average and 7% at most. Moving every atom changed three defects' by at most 0.2%. A mode near a band's edge can count as local in one cell and not in another, and one can be missed if it's weakly localised, above all in a gap, or if it lies mostly on a displaced neighbour. Under 1,000 cm⁻¹ HSE06's values, which come from its forces, are now and then rough. ", "definitions": "A local mode here lies outside the perfect crystal's phonon bands (over 1% above their top, or in a gap and 2.5% clear of them), and has at least 30% of its kinetic energy on the light atoms and their neighbours. The defect's other atoms may have modes of their own, which are given apart, and only where they were calculated and lie over 2% above the bands. The point group is that of the atoms within about 3 Å of the defect, to 0.05 Å. Modes that it makes degenerate are given as one, at their mean, since the cell's shape and its k-points can split them, and can lower the point group too. Wavenumbers are harmonic unless they're called anharmonic, and are for each element's commonest isotope. Whether a mode shows in infrared absorption or Raman scattering isn't calculated. A light atom's force constants and own wavenumbers are with every other atom held, along its three principal axes, and aren't lines of a spectrum. Its quartiles are those of the wavenumbers among which its kinetic energy along that axis is shared once all atoms move. Inside the host's bands these are rough, since they rest mostly on the perfect crystal's force constants, and are no sharp lines. A small v is a vacancy.", "structure_in_r²SCAN": {"shape": "One H lies between the sites, with 1 H at 0.74 Å, 4 O at 1.93 to 2.30 Å and 1 Hf at 2.09 Å. One H lies between the sites, with 1 H at 0.74 Å, 2 O at 1.87 to 2.00 Å and 1 Hf at 2.03 Å. Those two atoms are 0.74 Å apart.", "point_group": "C1", "atoms_Å": {"H#1": "0.000 0.000 0.000", "H#2": "-0.237 0.693 -0.118", "Hf#3": "0.988 0.616 -1.735", "Hf#4": "0.559 2.822 0.892"}, "largest_force_left_eV/Å": 0.006}, "electrons_in_r²SCAN": {"net_spin_μB": 0, "least_gap_within_one_spin_at_the_k_point_eV": 4.76, "energies_of_other_net_spins_above_it_unrelaxed_eV": {"2 μB": 4.77}}, "top_of_the_host's_phonon_bands_in_r²SCAN": "820 cm⁻¹, from the force constants of a perfect cell of 144 sites. Those lack the long-range field of the longest longitudinal optical waves, which may lie higher, or in a gap. Without that field a gap among the optical bands can also close, and a mode in it then isn't listed.", "local_modes": [{"r²SCAN_wavenumber_cm⁻¹": 4283, "degeneracy": 1, "lies": "422% above the host's phonon bands", "motion": "It mainly stretches H#2–H#1.", "shares_of_its_kinetic_energy": {"H#1": 0.51, "H#2": 0.49}, "moves_for_a_longest_of_1": {"H#1": "0.32 -0.93 0.17", "H#2": "-0.32 0.92 -0.14"}, "changes_of_bonds_with_those_moves": {"H#1–H#2": 1.98, "H#2–Hf#3": 0.12, "H#2–Hf#4": -0.63, "H#1–Hf#3": 0.26}, "isotopes_in_r²SCAN": [{"change": "D in place of H at H#2 and H#1", "wavenumber_cm⁻¹": 3030, "shift_cm⁻¹": -1253.1, "ratio_of_H's_to_D's": 1.414}], "anharmonic_in_r²SCAN": {"fundamental_cm⁻¹": 4055, "change_from_the_harmonic_%": -5.3, "first_overtone_cm⁻¹": 7882, "fundamental_with_D_cm⁻¹": 2916, "ratio_of_H's_to_D's": 1.391, "change_in_H#2–H#1_in_Å_and_energy_in_eV": ["-0.318 4.241", "-0.159 0.636", "0.000 0.000", "0.159 0.312", "0.318 0.943", "0.477 1.645", "0.636 2.329"]}, "by_method_cm⁻¹": {"r²SCAN": 4283, "HSE06": 4306, "PBEsol": 3983, "RPBE": 4204}, "methods'_range_as_%_of_their_mean": 7.7}, {"r²SCAN_wavenumber_cm⁻¹": 1249, "degeneracy": 1, "lies": "52% above the host's phonon bands", "motion": "The H₂ molecule both rattles and turns, and its turning is far from harmonic.", "shares_of_its_kinetic_energy": {"H#2": 0.96, "H#1": 0.03}, "moves_for_a_longest_of_1": {"H#1": "-0.05 0.13 0.08", "H#2": "-0.64 0.03 0.77"}, "changes_of_bonds_with_those_moves": {"H#2–Hf#3": 1.0, "H#2–Hf#4": -0.13}, "isotopes_in_r²SCAN": [{"change": "D in place of H at H#2 and H#1", "wavenumber_cm⁻¹": 892, "shift_cm⁻¹": -356.4, "ratio_of_H's_to_D's": 1.399}], "by_method_cm⁻¹": {"r²SCAN": 1249, "HSE06": 1268, "PBEsol": 1212, "RPBE": 1224}, "methods'_range_as_%_of_their_mean": 4.6}, {"r²SCAN_wavenumber_cm⁻¹": 1073, "degeneracy": 1, "lies": "31% above the host's phonon bands", "motion": "The H₂ molecule both rattles and turns, and its turning is far from harmonic.", "shares_of_its_kinetic_energy": {"H#1": 0.91, "H#2": 0.07}, "moves_for_a_longest_of_1": {"H#1": "-0.40 -0.25 0.88", "H#2": "0.14 -0.23 0.03"}, "changes_of_bonds_with_those_moves": {"H#2–Hf#4": 0.14, "H#1–Hf#3": 1.0}, "isotopes_in_r²SCAN": [{"change": "D in place of H at H#2 and H#1", "no_value": "It then mixes with other modes, or no longer counts as local."}], "by_method_cm⁻¹": {"r²SCAN": 1073, "HSE06": 1110, "PBEsol": 1053, "RPBE": 1075}, "methods'_range_as_%_of_their_mean": 5.3}, {"r²SCAN_wavenumber_cm⁻¹": 971, "degeneracy": 1, "lies": "18% above the host's phonon bands", "motion": "The H₂ molecule mainly rattles as a whole.", "shares_of_its_kinetic_energy": {"H#2": 0.57, "H#1": 0.37}, "moves_for_a_longest_of_1": {"H#1": "0.17 -0.73 -0.30", "H#2": "-0.40 -0.91 -0.12"}, "changes_of_bonds_with_those_moves": {"H#2–Hf#3": 0.11, "H#2–Hf#4": 0.96, "H#1–Hf#3": -0.12}, "isotopes_in_r²SCAN": [{"change": "D in place of H at H#2 and H#1", "no_value": "It then mixes with other modes, or no longer counts as local."}]}], "light_atoms_in_r²SCAN": [{"atom": "H#2", "neighbours_Å": {"H#1": 0.742, "Hf#3": 2.03, "Hf#4": 2.487}, "principal_axes": [{"axis": "-0.32 0.94 -0.12", "force_constant_eV/Å²": 34.8, "own_wavenumber_cm⁻¹": 3066}, {"axis": "-0.64 -0.12 0.76", "force_constant_eV/Å²": 5.59, "own_wavenumber_cm⁻¹": 1228}, {"axis": "0.70 0.32 0.64", "force_constant_eV/Å²": 1.54, "own_wavenumber_cm⁻¹": 644}], "harmonic_zero_point_energy_saved_by_D_meV": 77}, {"atom": "H#1", "neighbours_Å": {"H#2": 0.742, "Hf#3": 2.089}, "angle_between_them_°": 75, "principal_axes": [{"axis": "-0.31 0.94 -0.17", "force_constant_eV/Å²": 36.1, "own_wavenumber_cm⁻¹": 3120}, {"axis": "-0.48 0.01 0.88", "force_constant_eV/Å²": 3.97, "own_wavenumber_cm⁻¹": 1035}, {"axis": "0.82 0.35 0.45", "force_constant_eV/Å²": 0.82, "own_wavenumber_cm⁻¹": 470}], "harmonic_zero_point_energy_saved_by_D_meV": 72}], "bonds_by_method_Å": {"H#1–H#2": {"r²SCAN": 0.742, "HSE06": 0.745, "PBEsol": 0.771, "RPBE": 0.748}}, "host_crystal": {"primitive_cell_Å": ["5.1136 0.0000 -0.0068", "0.0000 5.1816 0.0000", "-0.8647 0.0000 5.2237"], "supercell_matrices": {"96 sites": [[0, 0, -2], [2, 0, 1], [-1, -2, 0]]}}, "run_times": ["r²SCAN relaxation, force constants and local modes, in VASP, in the small cell (98 atoms): 3,199 s on 32 vCPUs (AMD EPYC).", "HSE06 relaxation and displacements, in VASP, in the small cell (98 atoms): 5,396 s on 32 vCPUs (AMD EPYC).", "PBEsol relaxation and displacements, in VASP, in the small cell (98 atoms): 1,209 s on 16 vCPUs (AMD EPYC).", "RPBE relaxation and displacements, in VASP, in the small cell (98 atoms): 986 s on 16 vCPUs (Intel Xeon).", "r²SCAN single point at another spin, in VASP, in the small cell (98 atoms): 258 s on 32 vCPUs (AMD EPYC)."]}